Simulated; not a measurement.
{"material": "Cmcm Zr₃AlN(021) on Pnma Zr₃N₄(100)", "family": "metals on semiconductors and insulators", "design": {"substrate": "Zr3N4", "film": "Zr3AlN", "fit": 1}, "method": "One abrupt interface between two stoichiometric slabs in vacuum, at 0 K, with the film strained to the substrate. Indices are on the axes of each space group's standard setting. Each crystal was relaxed beforehand in r²SCAN+rVV10 in VASP. The learned potential PET-MAD ranked its faces and endings, and with D3 chose the arrangement, and but for magnetic metals and some other magnets set the film's thinning and inner displacements and each slab's far face, which DFT holds as they are. r²SCAN+rVV10 in our DFT code (PAW, 480 eV, dipole correction) relaxed up to 6 Å on each side of the interface, and the same atoms of each slab alone, for up to three pairs of endings. The values are those of the pair with the highest work of separation less the cost of its two cuts, which is the potential's less what the bare slabs gain in DFT. Band edges are those of the unstrained bulk crystals in HSE06, plus any spin–orbit shift from r²SCAN in VASP, lined up by the atoms' potentials in each slab's middle, and followed to the interface along any field there.", "check_against_measurements": {"summary": "The barriers were compared with published measurements on 249 pairs, whatever face was measured and with a pair's two barriers related by its measured gap, and were 0.45 eV off for electrons and 0.53 for holes (root mean square), with the largest misses on wide gaps. Their differences between two substrates under one metal beat predicting none, though for electrons only narrowly without the gaps of over 5 eV, but those between two metals on one substrate didn't: they were 0.44 eV off against 0.38, though 70% of those measured at 0.2 eV or more had the right sign. The works were compared with those of 62 pairs, mostly from liquid drops on ceramics or glass and then raised by 28% (the median by which the solid metals' calculated surface energies exceed their liquids' measured surface tensions), and were 0.76 J/m² too high on average, most of all on nitrides, SiC and diamond, and their differences were worse than predicting none (1.04 against 0.54 J/m²). The dipole is unchecked. Where two metals' barriers were calculated to differ by 0.65 eV or more, the measured difference was typically a third of that, so a ranking of metals is the calculation's, and may not hold in real contacts. The 25 electron barriers that were calculated at 0.6 eV or less, with 1.5 eV or more for holes, were 0.5 eV too low on average. About a fifth of the library was added after this comparison: most of its magnets, ordered alloys and semimetals, every crystal of over 24 atoms, and those with Pr, Nd or a noble gas. Eleven electron barriers with those metals, seven of them Cr's, were then 0.77 eV off, or 0.43 without Cr on BN, which was 2.2 eV too low. Three more were stopped unfinished.", "properties": {"electron barrier": {"bar": "missed, with an error in a change of substrate of 0.63 eV, against a bar of 0.40 and 1.31 for predicting no change", "least_change_taken_as_resolved": "0.65 eV"}, "hole barrier": {"bar": "missed, with an error in a change of substrate of 0.80 eV, against a bar of 0.40 and 1.71 for predicting no change", "least_change_taken_as_resolved": "0.8 eV"}}, "failed": {"a barrier's change between two metals on one substrate": "an error of 0.44 eV, against a bar of 0.40 and 0.38 for predicting no change", "work of separation": "an error in a change of 1.04 J/m², against a bar of 0.45 and 0.54 for predicting no change"}}, "known_limit": "Against measurements of liquid metals on crystals with a gap, this method's works of separation did worse than predicting no change. They are those of ideal, clean faces, and can be many times the measured ones, above all on diamond, SiC and nitrides.", "warnings": ["Only those faces of Zr₃N₄ that have small cells were tried, so it may have one of lower energy.", "Nothing tests how far the two crystals would react in time, or whether this interface could be grown. Other faces, endings or oxygen contents can give very different values."], "caution": "Some of these results are doubtful; see the notes after them.", "substrate": {"formula": "Zr3N4", "space_group": "Pnma", "lattice_lengths_A": [9.764, 3.279, 10.813], "face": "(100)", "cells_in_the_ending": 1, "outer_planes_before_relaxing": "N, Zr at 0.7 Å, ZrN at 1.1 Å, N at 1.5 Å (the cut goes through a plane of N₂, and leaves it partly filled, with N)", "on_the_relaxed_bare_face": "each element's outermost atom lies at a depth of 0.0 Å for N and 0.3 Å for Zr", "hse06_gap_eV": 1.95, "r2scan_rvv10_gap_without_spin_orbit_coupling_eV": 1.4, "spin_orbit_coupling_included": true, "bare_ionisation_energy_eV": 5.42, "bare_electron_affinity_eV": 3.47}, "film": {"formula": "Zr3AlN", "space_group": "Cmcm", "lattice_lengths_A": [3.361, 11.527, 8.983], "face": "(021)", "cells_in_the_ending": 1, "outer_planes_before_relaxing": "Zr, Zr₂Al at 0.6 Å, N at 1.6 Å, Zr₂Al at 2.7 Å", "on_the_relaxed_bare_face": "each element's outermost atom lies at a depth of 0.0 Å for Zr, 0.2 Å for Al and 1.5 Å for N", "note": "The lattice lengths are the unstrained crystal's, and the bare levels the strained film's.", "bare_work_function_eV": 4.12}, "fit": "2 cells of Zr₃AlN(021) on 2 of Zr₃N₄(100), with [100] along [010], in 70.9 Å² and 200 atoms; the film is strained by +1.3% and −2.4% in the plane and +0.7% along its normal", "values": {"electron_barrier_eV": 0.09, "hole_barrier_eV": 1.86, "work_of_separation_J_per_m2": 3.6, "shortest_distance_across_A": 2.04, "interface_dipole_eV": 0.56}, "standard_errors": {"electron_barrier_eV": 0.2, "hole_barrier_eV": 0.2, "interface_dipole_eV": 0.2}, "definitions": {"electron_barrier_eV": "The substrate's conduction edge less the Fermi level.", "hole_barrier_eV": "The Fermi level less the substrate's valence edge.", "work_of_separation_J_per_m2": "The energy to part the interface into two relaxed slabs, with the film still strained.", "shortest_distance_across_A": "The shortest distance between an atom of the substrate and one of the film.", "interface_dipole_eV": "How far joining raises the film's levels against the substrate's, from where a common vacuum level puts them.", "standard_errors": "Rough allowances for tied endings, a field in a slab, charge in r²SCAN's bands or a semimetal's gap on the k-mesh. They aren't statistical, and leave out the method's own error."}, "search": ["the learned potential PET-MAD, with D3's dispersion, relaxed 126 placings of 9 pairs of endings, and has a work of separation of 3.82 J/m² for this one", "Zr₃N₄ ends, before relaxing and in one cell of its face, in N, Zr at 0.7 Å, ZrN at 1.1 Å, N at 1.5 Å (the cut goes through a plane of N₂, and leaves it partly filled, with N)", "Zr₃AlN ends, before relaxing and in one cell of its face, in Zr, Zr₂Al at 0.6 Å, N at 1.6 Å, Zr₂Al at 2.7 Å"], "other_endings": ["in the same DFT with Zr₃AlN ending in N, Zr₂Al at 1.1 Å, Zr at 1.6 Å, N at 2.4 Å, which ranks 0.46 J/m² behind: electron barrier 0.16 eV, hole barrier 1.79 eV, dipole +0.62 eV and work of separation 3.17 J/m², with a bare work function of 4.26 eV for Zr₃AlN and Zr–N nearest across (its joined cell's furthest atom, of N, moved 0.63 Å; less sure, for charge in r²SCAN's own bands and states deep in a bare slab's gap)", "in the same DFT with Zr₃AlN ending in N, Zr at 0.8 Å, Zr₂Al at 1.3 Å, N at 2.4 Å, which ranks 0.49 J/m² behind: electron barrier 0.13 eV, hole barrier 1.83 eV, dipole +0.83 eV and work of separation 3.10 J/m², with a bare work function of 4.43 eV for Zr₃AlN and Al–N nearest across (its joined cell's furthest atom, of N, moved 1.32 Å; less sure, for charge in r²SCAN's own bands, states deep in a bare slab's gap and a rearranged joined cell)"], "bonding": "shortest distance across 2.04 Å (Zr–N, the film's atom first); contacts within 1.17 times their covalent radii and 0.7 Å of both atoms' shortest: Zr–N 14.1 per nm² at 2.04–2.34 Å, Al–N 1.4 per nm² at 2.12 Å, Zr–Zr 2.8 per nm² at 2.86–3.16 Å", "structure": {"cell_A": [[3.279, 0.0, 0.0], [0.0, 21.627, 0.0], [0.0, 0.0, 51.84]], "symbols": "N Zr N Zr N Zr N N Zr N Zr N Zr N N Zr N Zr N Zr N N Zr N Zr N Zr N N Zr N Zr N Zr N N Zr N Zr N Zr N N Zr N Zr N Zr N N Zr N Zr N Zr N N Zr N Zr N Zr N N Zr N Zr N Zr N N Zr N Zr N Zr N N Zr N Zr N Zr N N Zr N Zr N Zr N N Zr N Zr N Zr N N Zr N Zr N Zr N N Zr N Zr N Zr N N Zr N Zr N Zr N N Zr N Zr N Zr N N Zr N Zr N Zr N N Zr N Zr N Zr N N Zr Al Zr Zr N Zr Zr Al Zr N Zr Al Zr Zr N Zr Zr Al Zr N Zr Al Zr Zr N Zr Zr Al Zr N Zr Al Zr Zr N Zr Zr Al Zr N Zr Al Zr Zr N Zr Zr Al Zr N Zr Al Zr Zr N Zr Zr Al Zr", "substrate_atoms": 140, "positions_from_the_learned_potential_A": [[2.46, 2.87, 6.7], [0.81, 4.01, 7.0], [2.46, 0.19, 7.12], [0.82, 9.99, 7.71], [2.46, 5.67, 7.63], [0.82, 6.86, 8.43], [2.46, 8.45, 8.47], [0.82, 3.2, 8.89], [2.46, 1.74, 8.54], [0.82, 0.17, 9.57], [2.46, 4.37, 10.09], [0.82, 5.77, 10.1], [2.46, 9.45, 10.46], [2.46, 2.43, 11.04], [0.82, 8.4, 11.18], [0.82, 1.35, 11.76], [2.46, 5.1, 12.09], [0.82, 6.42, 12.13], [2.46, 10.62, 12.48], [0.82, 9.22, 13.34], [2.46, 7.73, 13.39], [0.82, 2.32, 13.65], [2.46, 3.81, 13.7], [0.82, 5.21, 14.56], [2.46, 1.01, 14.92], [0.82, 10.51, 14.96], [2.46, 6.75, 15.29], [2.46, 2.96, 15.91], [0.82, 7.85, 16.01], [0.82, 4.06, 16.64], [2.46, 0.3, 16.97], [0.82, 9.8, 17.01], [2.46, 5.6, 17.36], [0.82, 7.0, 18.22], [2.46, 8.49, 18.28], [0.82, 3.09, 18.53], [2.46, 1.6, 18.59], [0.82, 0.2, 19.45], [2.46, 4.4, 19.8], [0.82, 5.71, 19.84], [2.46, 9.47, 20.17], [2.46, 2.44, 20.8], [0.82, 8.37, 20.9], [0.82, 1.35, 21.52], [2.46, 5.1, 21.85], [0.82, 6.42, 21.89], [2.46, 10.62, 22.25], [0.82, 9.22, 23.11], [2.46, 7.73, 23.16], [0.82, 2.32, 23.42], [2.46, 3.81, 23.47], [0.82, 5.21, 24.33], [2.46, 1.01, 24.68], [0.82, 10.51, 24.72], [2.46, 6.73, 24.97], [2.46, 2.97, 25.66], [0.82, 7.84, 25.75], [0.82, 4.05, 26.35], [2.46, 0.39, 26.77], [0.82, 9.84, 26.75], [2.46, 5.59, 27.13], [0.81, 7.01, 27.79], [2.46, 8.5, 28.01], [0.82, 3.19, 28.37], [2.46, 1.63, 28.39], [0.82, 0.39, 29.37], [2.46, 4.6, 29.28], [0.82, 5.95, 29.58], [2.46, 9.61, 29.72], [0.82, 8.87, 31.13], [2.46, 13.69, 6.7], [0.81, 14.82, 7.0], [2.46, 11.01, 7.12], [0.82, 20.8, 7.71], [2.46, 16.48, 7.63], [0.82, 17.67, 8.43], [2.46, 19.27, 8.47], [0.82, 14.02, 8.89], [2.46, 12.56, 8.54], [0.82, 10.98, 9.57], [2.46, 15.19, 10.09], [0.82, 16.58, 10.1], [2.46, 20.27, 10.46], [2.46, 13.24, 11.04], [0.82, 19.21, 11.18], [0.82, 12.16, 11.76], [2.46, 15.92, 12.09], [0.82, 17.23, 12.13], [2.46, 21.43, 12.48], [0.82, 20.03, 13.34], [2.46, 18.54, 13.39], [0.82, 13.13, 13.65], [2.46, 14.62, 13.7], [0.82, 16.02, 14.56], [2.46, 11.82, 14.92], [0.82, 21.32, 14.96], [2.46, 17.57, 15.29], [2.46, 13.78, 15.91], [0.82, 18.66, 16.01], [0.82, 14.87, 16.64], [2.46, 11.12, 16.97], [0.82, 20.62, 17.01], [2.46, 16.42, 17.36], [0.82, 17.82, 18.22], [2.46, 19.31, 18.28], [0.82, 13.9, 18.53], [2.46, 12.41, 18.59], [0.82, 11.01, 19.45], [2.46, 15.21, 19.8], [0.82, 16.52, 19.84], [2.46, 20.28, 20.17], [2.46, 13.26, 20.8], [0.82, 19.18, 20.9], [0.82, 12.16, 21.52], [2.46, 15.92, 21.85], [0.82, 17.23, 21.89], [2.46, 21.43, 22.25], [0.82, 20.03, 23.11], [2.46, 18.54, 23.16], [0.82, 13.13, 23.42], [2.46, 14.62, 23.47], [0.82, 16.02, 24.33], [2.46, 11.82, 24.68], [0.82, 21.32, 24.72], [2.46, 17.59, 25.07], [2.46, 13.8, 25.69], [0.82, 18.61, 25.92], [0.82, 14.91, 26.36], [2.46, 11.17, 26.69], [0.82, 20.61, 26.75], [2.46, 16.4, 27.33], [0.81, 17.94, 28.26], [2.46, 19.49, 28.01], [0.82, 13.89, 28.39], [2.46, 12.33, 28.34], [0.82, 10.92, 28.97], [2.46, 15.27, 29.18], [0.82, 16.2, 30.36], [2.46, 20.46, 29.86], [0.82, 19.03, 30.5], [2.47, 18.75, 45.14], [2.46, 20.75, 44.71], [2.46, 4.13, 44.3], [0.82, 1.76, 44.03], [0.83, 17.99, 44.21], [2.46, 0.65, 43.0], [0.82, 4.96, 42.04], [0.83, 21.13, 42.02], [2.47, 18.74, 41.81], [2.47, 2.28, 41.4], [2.46, 4.47, 40.61], [0.83, 17.47, 39.8], [0.82, 0.98, 39.43], [2.46, 20.22, 39.22], [0.83, 3.96, 39.17], [0.83, 19.11, 38.18], [2.46, 1.8, 37.17], [2.47, 18.0, 37.13], [2.47, 4.79, 36.91], [0.82, 20.8, 36.53], [0.82, 1.32, 35.67], [0.83, 3.5, 35.01], [2.46, 19.44, 34.72], [0.82, 17.1, 34.23], [2.46, 0.87, 34.13], [0.83, 5.01, 33.26], [0.82, 20.01, 32.56], [2.47, 3.75, 32.39], [0.83, 1.22, 31.33], [2.46, 17.57, 31.25], [0.83, 7.94, 45.14], [0.82, 9.94, 44.71], [0.82, 14.95, 44.3], [2.46, 12.57, 44.03], [2.47, 7.18, 44.21], [0.82, 11.46, 43.0], [2.46, 15.78, 42.04], [2.46, 10.32, 42.02], [0.83, 7.93, 41.81], [0.83, 13.1, 41.4], [0.82, 15.28, 40.61], [2.47, 6.65, 39.8], [2.46, 11.8, 39.43], [0.82, 9.41, 39.22], [2.47, 14.78, 39.17], [2.47, 8.3, 38.18], [0.82, 12.62, 37.17], [0.83, 7.18, 37.13], [0.83, 15.6, 36.91], [2.47, 9.97, 36.57], [2.46, 12.16, 35.72], [2.47, 14.34, 34.88], [0.83, 8.59, 34.74], [2.47, 6.21, 34.27], [0.83, 11.65, 34.28], [2.46, 16.01, 33.16], [2.46, 9.22, 32.59], [0.82, 14.89, 32.14], [2.46, 12.44, 31.9], [0.83, 6.6, 31.53]], "relaxed_positions_A": [[2.46, 2.87, 6.7], [0.81, 4.01, 7.0], [2.46, 0.19, 7.12], [0.82, 9.99, 7.71], [2.46, 5.67, 7.63], [0.82, 6.86, 8.43], [2.46, 8.45, 8.47], [0.82, 3.2, 8.89], [2.46, 1.74, 8.54], [0.82, 0.17, 9.57], [2.46, 4.37, 10.09], [0.82, 5.77, 10.1], [2.46, 9.45, 10.46], [2.46, 2.43, 11.04], [0.82, 8.4, 11.18], [0.82, 1.35, 11.76], [2.46, 5.1, 12.09], [0.82, 6.42, 12.13], [2.46, 10.62, 12.48], [0.82, 9.22, 13.34], [2.46, 7.73, 13.39], [0.82, 2.32, 13.65], [2.46, 3.81, 13.7], [0.82, 5.21, 14.56], [2.46, 1.01, 14.92], [0.82, 10.51, 14.96], [2.46, 6.75, 15.29], [2.46, 2.96, 15.91], [0.82, 7.85, 16.01], [0.82, 4.06, 16.64], [2.46, 0.3, 16.97], [0.82, 9.8, 17.01], [2.46, 5.6, 17.36], [0.82, 7.0, 18.22], [2.46, 8.49, 18.28], [0.82, 3.09, 18.53], [2.46, 1.6, 18.59], [0.82, 0.2, 19.45], [2.46, 4.4, 19.8], [0.82, 5.71, 19.84], [2.46, 9.47, 20.17], [2.46, 2.44, 20.8], [0.82, 8.37, 20.9], [0.82, 1.35, 21.52], [2.46, 5.1, 21.85], [0.82, 6.42, 21.89], [2.46, 10.62, 22.25], [0.82, 9.22, 23.11], [2.46, 7.73, 23.16], [0.82, 2.32, 23.42], [2.46, 3.81, 23.47], [0.82, 5.21, 24.33], [2.46, 1.01, 24.68], [0.82, 10.51, 24.72], [2.46, 6.73, 24.98], [2.46, 2.95, 25.65], [0.82, 7.85, 25.74], [0.82, 4.05, 26.37], [2.46, 0.35, 26.78], [0.82, 9.82, 26.75], [2.46, 5.55, 27.1], [0.82, 6.98, 27.8], [2.46, 8.49, 28.01], [0.82, 3.18, 28.38], [2.46, 1.61, 28.38], [0.82, 0.37, 29.45], [2.46, 4.54, 29.31], [0.82, 5.95, 29.58], [2.46, 9.62, 29.7], [0.82, 8.86, 31.13], [2.46, 13.69, 6.7], [0.81, 14.82, 7.0], [2.46, 11.01, 7.12], [0.82, 20.8, 7.71], [2.46, 16.48, 7.63], [0.82, 17.67, 8.43], [2.46, 19.27, 8.47], [0.82, 14.02, 8.89], [2.46, 12.56, 8.54], [0.82, 10.98, 9.57], [2.46, 15.19, 10.09], [0.82, 16.58, 10.1], [2.46, 20.27, 10.46], [2.46, 13.24, 11.04], [0.82, 19.21, 11.18], [0.82, 12.16, 11.76], [2.46, 15.92, 12.09], [0.82, 17.23, 12.13], [2.46, 21.43, 12.48], [0.82, 20.03, 13.34], [2.46, 18.54, 13.39], [0.82, 13.13, 13.65], [2.46, 14.62, 13.7], [0.82, 16.02, 14.56], [2.46, 11.82, 14.92], [0.82, 21.32, 14.96], [2.46, 17.57, 15.29], [2.46, 13.78, 15.91], [0.82, 18.66, 16.01], [0.82, 14.87, 16.64], [2.46, 11.12, 16.97], [0.82, 20.62, 17.01], [2.46, 16.42, 17.36], [0.82, 17.82, 18.22], [2.46, 19.31, 18.28], [0.82, 13.9, 18.53], [2.46, 12.41, 18.59], [0.82, 11.01, 19.45], [2.46, 15.21, 19.8], [0.82, 16.52, 19.84], [2.46, 20.28, 20.17], [2.46, 13.26, 20.8], [0.82, 19.18, 20.9], [0.82, 12.16, 21.52], [2.46, 15.92, 21.85], [0.82, 17.23, 21.89], [2.46, 21.43, 22.25], [0.82, 20.03, 23.11], [2.46, 18.54, 23.16], [0.82, 13.13, 23.42], [2.46, 14.62, 23.47], [0.82, 16.02, 24.33], [2.46, 11.82, 24.68], [0.82, 21.32, 24.72], [2.46, 17.58, 25.09], [2.46, 13.8, 25.69], [0.82, 18.61, 25.88], [0.82, 14.9, 26.39], [2.46, 11.16, 26.67], [0.82, 20.57, 26.73], [2.46, 16.38, 27.31], [0.82, 17.88, 28.29], [2.46, 19.45, 27.99], [0.82, 13.91, 28.37], [2.46, 12.33, 28.31], [0.82, 10.93, 28.94], [2.46, 15.26, 29.19], [0.82, 16.23, 30.3], [2.46, 20.43, 29.81], [0.82, 19.02, 30.46], [2.46, 18.75, 45.11], [2.46, 20.75, 44.68], [2.46, 4.13, 44.28], [0.82, 1.76, 44.0], [0.82, 17.99, 44.19], [2.46, 0.65, 42.97], [0.82, 4.97, 42.02], [0.82, 21.13, 41.99], [2.46, 18.75, 41.78], [2.46, 2.29, 41.37], [2.46, 4.47, 40.58], [0.82, 17.47, 39.78], [0.82, 0.99, 39.4], [2.46, 20.22, 39.19], [0.82, 3.97, 39.14], [0.82, 19.11, 38.15], [2.46, 1.81, 37.14], [2.46, 18.0, 37.1], [2.46, 4.79, 36.88], [0.82, 20.82, 36.5], [0.82, 1.32, 35.63], [0.82, 3.49, 35.0], [2.46, 19.48, 34.69], [0.82, 17.14, 34.19], [2.46, 0.87, 34.05], [0.82, 5.03, 33.27], [0.82, 20.02, 32.52], [2.46, 3.78, 32.38], [0.82, 1.31, 31.35], [2.46, 17.56, 31.25], [0.82, 7.94, 45.11], [0.82, 9.94, 44.68], [0.82, 14.95, 44.28], [2.46, 12.58, 44.0], [2.46, 7.18, 44.19], [0.82, 11.47, 42.97], [2.46, 15.78, 42.02], [2.46, 10.32, 41.99], [0.82, 7.93, 41.78], [0.82, 13.1, 41.37], [0.82, 15.29, 40.58], [2.46, 6.65, 39.78], [2.46, 11.8, 39.4], [0.82, 9.41, 39.19], [2.46, 14.78, 39.14], [2.46, 8.3, 38.15], [0.82, 12.62, 37.14], [0.82, 7.19, 37.1], [0.82, 15.6, 36.88], [2.46, 10.0, 36.54], [2.46, 12.17, 35.67], [2.46, 14.34, 34.86], [0.82, 8.62, 34.7], [2.46, 6.24, 34.27], [0.82, 11.69, 34.2], [2.46, 16.03, 33.14], [2.46, 9.21, 32.54], [0.82, 14.86, 32.15], [2.46, 12.45, 31.86], [0.82, 6.56, 31.53]], "largest_force_eV_per_A": 0.072}, "notes_on_the_results": {"warnings": ["Alone, the slab of Zr₃N₄ has states deep in its gap, as a face that isn't fully reconstructed does. Its bare levels, the dipole and the work may therefore be far from a real surface's, and so may the line-up where the crystals hardly bond.", "The Fermi level has reached r²SCAN's own conduction band, whose carriers hold it back, so the barriers are less sure. The edges are read just behind the relaxed atoms."]}, "run_times": ["structure search with the learned potential PET-MAD and D3 (200 atoms): 1,127 s on 16 vCPUs (AMD EPYC).", "r²SCAN+rVV10 potentials and edges of a bulk crystal in our DFT code (28 atoms): 6 s on 16 vCPUs (AMD EPYC).", "HSE06 band edges of a bulk crystal in our DFT code (28 atoms): 8 s on 60 vCPUs (Intel Xeon).", "r²SCAN+rVV10 relaxation of a slab in our DFT code, 7 runs (60 to 200 atoms): 59 to 2,330 s each on 16 vCPUs (AMD EPYC, Intel Xeon).", "r²SCAN+rVV10 single point of a slab in our DFT code, 3 runs (200 atoms): 238 to 375 s each on 60 vCPUs (Intel Xeon).", "r²SCAN+rVV10 single point of a slab in our DFT code, 4 runs (60 to 140 atoms): 51 to 151 s each on 16 vCPUs (AMD EPYC)."]}